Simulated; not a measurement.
{"formula": "PuMg2H7", "space_group": "P4_12_12", "property": "Bader charges", "method": {"name": "r²SCAN, with Bader's analysis of the density", "program": "our DFT code", "known_error": "In our tests on over 100 crystals, our DFT code's and VASP's mean charges of an element differed by 0.01 e in the median, and by about 0.3 e at most, in perchlorates, where our DFT code's match a calculation with all the electrons."}, "notes": ["Sites are numbered by element in the order of the structure's list, and are given only where an element's atoms differ by 0.05 e or more.", "A Bader charge is not an oxidation state: in a salt it's usually smaller, and in an alloy it also counts how the atoms share the space.", "Our own script averages the atoms' charges, and gives any maximum of the density on a bond between two like atoms of a non-metal or metalloid to those atoms.", "The values leave out spin–orbit coupling.", "The remaining notes are on the crystal's structure and ground state.", "A partly filled 5f shell has several states in r²SCAN, and a calculation can end in one that is up to 0.1 eV per atom above the lowest, with another gap and another ranking of the magnetic orders.", "r²SCAN puts the filled 5f levels of plutonium too high and the empty ones too low, so the real gap may be much wider than r²SCAN's.", "With spin–orbit coupling a gap in r²SCAN is usually too narrow, so it needn't be nearer the real one than the gap without.", "r²SCAN can choose the wrong magnetic order, or give one to a crystal that really has none."], "caution": "The crystal's structure or ground state is in some doubt; see the notes after the results.", "structure": {"cell": {"a": 6.183, "c": 9.191}, "sites": [["Pu", "4a", 0.2345, 0.2345, 0], ["Mg", "8b", 0.03, 0.7402, 0.8998], ["H", "4a", 0.7475, 0.7475, 0], ["H", "8b", 0.0257, 0.9559, 0.3776], ["H", "8b", 0.0643, 0.4219, 0.8249], ["H", "8b", 0.161, 0.6896, 0.4987]], "relaxed_in": "r²SCAN", "starting_structure": "a guess, made by putting other elements into another crystal's structure, and relaxing or resizing it with learned potentials"}, "values": {"mean_charges_e": {"Pu": 1.71, "Mg": 1.69, "H": -0.73}, "charges_of_unlike_sites_e": {"H1": -0.9, "H2": -0.68, "H3": -0.71, "H4": -0.71}, "mean_basin_volumes_Å3": {"Pu": 18.8, "Mg": 5.4, "H": 8.3}}, "ground_state": {"method": "r²SCAN", "program": "our DFT code", "energy_above_hull_meV_per_atom": 13, "magnetic_order": "ferromagnetic"}, "notes_on_the_results": {"notes": ["The remaining notes are on the crystal's structure and ground state.", "The ground state's moments on plutonium are the spins alone, without the orbital moments that spin–orbit coupling brings. The real moments on plutonium, and their order, may be quite different, or they may vanish."]}, "run_times": {"this_property": ["Our DFT code, r²SCAN single point with Bader charges (40 atoms, 108 k-points, spin-polarised): 61 s on 16 vCPUs (Intel Xeon)."]}}